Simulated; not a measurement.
{"film": "amorphous In–W oxide (In:W = 14:1)", "defect": "an oxygen vacancy", "series": "Oxygen vacancies in amorphous In–W oxide (In:W = 14:1), from site to site", "method": "Plane-wave PAW DFT in our DFT code, at the one k-point (¼, ¼, ¼) and at the film's own fixed lattice. r²SCAN found the structures, with the middle of a smooth cutoff at 330 eV in the searches and then at 540 eV. HSE06, DD-PBE0 and HISS are single points at those structures, at 510 eV. DD-PBE0 has 1/ε∞ = 0.24 of exact exchange, by the film's calculated ε∞, and HISS is a double range-separated hybrid. An even number of electrons was relaxed without spin, and then tested for a lower magnetic state in r²SCAN, but in the hybrids' single points only at saddles with a narrow gap, and where W has about a fifth or more of r²SCAN's highest filled level. \"HSE06, relaxed\" is no single point, but has each structure converged again in HSE06. At each charge DFT relaxed starting structures about the site, and for a full shell that stayed there a learned potential proposed more. The lowest form at the site was taken, which needn't be the lowest in the cell. Where hops were searched, it then settled, step by step, into any lower minimum that it reaches with its electrons kept, either over less than 0.2 eV or, if that minimum is no hop away, by a way no higher than its lowest hop. Values are for the settled form unless they say otherwise. No search was made for single electrons on one or two W ions, which r²SCAN may not hold. A vacancy lies at that O site of the perfect film which is left over when all O are matched to those by the least movement, so it can move while trapped electrons stay on some of the same metals. An ionised one often settles at another site, and its main level then includes that move. Annealing, which wasn't done, would let an ionised one find lower sites and the glass close up further about it, and so raise its levels. Where no other start held two electrons, some moved metals or an O by 1 to 3 Å to make room for them, and how fast such a form arises is unknown. A hop moves an O or H by over 1.5 Å to another site, or changes what an H is bonded to. It keeps any trapped electrons at every minimum and saddle on its way, and in r²SCAN has a barrier back of at least 0.15 eV. Its barrier is r²SCAN's highest saddle over the start, with no zero-point energy or correction for images. Where it has several, those within 0.1 eV of that one were tested too, and some lower ones, as where its prefactor is large. Its rate adds the waiting time over any of them that lengthens the wait by a quarter or more in some method. An untested one may still be the slowest. A rate is along that one way, and counts no time in any minimum but the start. A hop's end may fall further. A single hop may be undone, so these aren't the activation energies of diffusion. Climbing-image nudged elastic bands (NEBs) ran towards the likeliest neighbouring minima. A saddle was sought at each hump, and any that converged was relaxed down both sides, until saddles, or NEBs with no hump, joined the two ends, or a few rounds had run. The lowest hops found are given, with each sort of end in turn. Rates are from harmonic transition-state theory with quantum modes and no thermal expansion, times Skodje and Truhlar's tunnelling factor for a parabolic barrier. A prefactor is one saddle's rate divided by exp(−barrier/kT), so it includes the zero-point energy, which the barrier leaves out. Every method's rate has r²SCAN's prefactor, in which any other mode within 15 cm⁻¹ of zero counts as 15. The modes are the whole cell's, at the lower cutoff. Structures and charges are r²SCAN's. A metal counts as bonded to O and to H within 2.65 and 2.45 Å for In and 2.55 and 2.25 Å for W. A bond to O is broken or made if it passes that by 0.15 Å on both sides. Coordinates are in Å from the O, the vacant site, the H or the middle of two H.", "film's_making": "The film is modelled by 6 cubic and periodic cells of 156 atoms, with no surface and no hydrogen of their own. They're fully oxidised (In at +3, W at +6), so no cation dopes them, and they have no carriers. A learned potential cooled each from a melt, at 30 K/ps from 1,900 to 700 K, at no pressure. Its cations began mixed at random, and cells so small can't show whether they would separate. 1 more of this film's cells was dropped for beginning to crystallise. r²SCAN relaxed the cells to zero pressure, though a cube keeps a shear stress, mostly of 1 to 2 GPa, and aged them: it put a vacancy (neutral, and +2) or a proton at each O, or a hydride beside each metal atom, relaxed, undid that and relaxed again, and kept forms that were over 0.04 eV lower with no O–O or metal–metal bond. A wider search can still find lower ones. A sputtered or ALD film isn't made so, and its structure may differ.", "known_errors": "A random sample of defects was repeated, across some tens of amorphous oxides of In or Sn with various other cations. At the same structures, 55 r²SCAN barriers differed in VASP by 0.04 eV (root mean square; 5% of their mean). Against the RPA at the same structures, 227 barriers differed by 14% of their mean in r²SCAN, 8% in HSE06, 7% in DD-PBE0 and 18% in HISS (root mean squares). On average r²SCAN's were 7% lower, and HISS's 7% higher. The following tests are of the same methods in amorphous In–Ga–Zn oxides, and not in this film. At 34 sites r²SCAN's search was repeated with twice the effort and another seed. Of their 50 lowest barriers, 37 stayed within 0.05 eV. The rest moved by a median of 24%, and three several-fold, mostly as the defect began in another form. At the full cutoff and with opposite finite differences, 12 hops' r²SCAN prefactors moved by 0.08 of a decade (root mean square; 20%), but the harmonic approximation itself wasn't tested. Converged again in cells eight times as large, in r²SCAN at the lower cutoff, 61 barriers moved by 0.10 eV (root mean square; 12% of their mean), and most where the defect rearranges the film widely. Nine more had saddles whose filled level lay over r²SCAN's conduction edge or within 0.3 eV of it, and at least four of those ionised. Even with their electrons kept at the defect, the nine fell by 25% on average (17% in HSE06 at those structures), and two by over 75%. ", "lab_check": "Nothing that this method gives for defects in this film has been checked against measurements. Against six measured amorphous oxides with Sn or Mg, HSE06's gaps were on average 31% too narrow, and HISS's and DD-PBE0's 12 and 15% off (root mean squares). What follows is of the same method in oxides of In, Ga and Zn alone. We found no measured barrier or rate that is known to be this defect's, so these values are unchecked. Models of films' anneals and transistors' drift that were built on like calculations have missed their tests against measurements.", "cell": {"atoms": "In56 W4 O96", "side_Å": 12.7, "film's_density_g/cm³": 7.04}, "site": "cell 4, site 98 (In5), an O that was chosen at random, apart from its cell's others", "charges": [{"charge": "+2", "start": {"vacant_O_site_in_the_perfect_film": {"its_metals_(and_how_many_O_each_has)": "In at 2.08 Å (5 O), In at 2.18 Å (6 O), In at 2.34 Å (6 O), In at 2.43 Å (6 O), In at 2.56 Å (6 O)", "Bader_charge_e": -1.32, "electron's_potential_energy_over_the_mean_at_O_eV": 0.27}}, "search": "12 relaxations at neighbouring places, 19 NEBs and 18 saddles", "hops": [{"hop": "the vacancy moves", "saddles_on_the_way": 1, "film's_change": {"furthest_move": "O by 2.27 Å", "move_over_0.5_Å": "3 O and 1 In", "bonds_broken": "6 In–O", "bonds_made": "6 In–O"}, "saddle": {"its_unstable_mode_moves_most": "O", "moving_O's_metals": "In at 2.08 Å (5 O), In at 2.09 Å (5 O), In at 2.09 Å (6 O)", "atoms_within_3.5_Å_of_the_moving_O_xyz": "O 0.00 0.00 0.00; In 0.73 -0.17 1.94; In 1.21 1.40 -0.98; In -1.54 -0.38 -1.36; O 2.45 0.50 0.51; O -0.65 1.46 -2.24; O -2.09 -2.01 -0.11; O -2.73 1.05 -0.16; In 2.38 -1.72 -0.41; O -1.19 -0.36 2.83; O 1.86 -1.94 1.71; In -2.54 1.07 1.98; O 0.76 -3.29 -0.41", "imaginary_wavenumber_cm⁻¹": 95}, "end": {"metals_about_the_emptied_site": "In4"}, "end_over_the_start_eV": {"r²SCAN": 0.13, "HSE06": 0.09, "DD-PBE0": 0.1, "HISS": 0.04, "HSE06, relaxed": 0.11}, "barrier_eV": {"r²SCAN": 0.7}, "barrier's_range_across_methods": {"eV": 0.09, "percent_of_their_mean": 12}, "zero-point_change_eV": -0.03, "rates": {"100 °C": {"prefactor_THz": 130.0, "log10_of_the_rate_per_second": {"r²SCAN": 4.7, "HSE06": 4.1, "DD-PBE0": 4.0, "HISS": 3.5}, "range_in_decades": 1.2}, "250 °C": {"prefactor_THz": 120.0, "log10_of_the_rate_per_second": {"r²SCAN": 7.4, "HSE06": 6.9, "DD-PBE0": 6.9, "HISS": 6.5}, "range_in_decades": 0.9}, "400 °C": {"prefactor_THz": 120.0, "log10_of_the_rate_per_second": {"r²SCAN": 8.9, "HSE06": 8.5, "DD-PBE0": 8.5, "HISS": 8.2}, "range_in_decades": 0.7}}, "notes": ["At the saddle, relaxing in HSE06 led to another structure, with a move of 0.6 Å, so that has no value."]}, {"hop": "the vacancy moves", "saddles_on_the_way": 1, "film's_change": {"furthest_move": "O by 1.65 Å", "move_over_0.5_Å": "3 O and 2 In", "bonds_broken": "4 In–O", "bonds_made": "6 In–O"}, "saddle": {"its_unstable_mode_moves_most": "O", "moving_O's_metals": "In at 2.06 Å (5 O), In at 2.13 Å (5 O), In at 2.29 Å (5 O)", "atoms_within_3.5_Å_of_the_moving_O_xyz": "O 0.00 0.00 0.00; In 1.69 0.24 1.16; In -0.96 -0.47 -1.84; In -1.04 -1.59 1.27; O 0.20 -0.52 2.62; O -1.54 -2.19 -0.69; O 0.06 1.23 -2.55; O 2.82 0.58 -0.74; O -2.68 0.51 -1.28; In -0.19 2.79 -1.17; In -2.67 1.37 0.60; In 2.31 -1.56 -1.30; O 0.56 -1.74 -2.62; O -2.61 -0.38 1.86; O -1.42 2.21 2.00; O 2.85 -1.59 0.80", "imaginary_wavenumber_cm⁻¹": 81}, "end": {"metals_about_the_emptied_site": "In4"}, "end_over_the_start_eV": {"r²SCAN": 0.68, "HSE06": 0.72, "DD-PBE0": 0.72, "HISS": 0.71, "HSE06, relaxed": 0.73}, "barrier_eV": {"r²SCAN": 0.93, "HSE06": 1.03, "DD-PBE0": 1.02, "HISS": 1.12, "HSE06, relaxed": 1.01}, "barrier's_range_across_methods": {"eV": 0.18, "percent_of_their_mean": 18}, "zero-point_change_eV": -0.01, "rates": {"100 °C": {"prefactor_THz": 2.8, "log10_of_the_rate_per_second": {"r²SCAN": -0.2, "HSE06": -1.4, "DD-PBE0": -1.4, "HISS": -2.6, "HSE06, relaxed": -1.2}, "range_in_decades": 2.5}, "250 °C": {"prefactor_THz": 2.7, "log10_of_the_rate_per_second": {"r²SCAN": 3.4, "HSE06": 2.6, "DD-PBE0": 2.6, "HISS": 1.7, "HSE06, relaxed": 2.7}, "range_in_decades": 1.8}, "400 °C": {"prefactor_THz": 2.7, "log10_of_the_rate_per_second": {"r²SCAN": 5.4, "HSE06": 4.8, "DD-PBE0": 4.8, "HISS": 4.1, "HSE06, relaxed": 4.9}, "range_in_decades": 1.4}}}, {"hop": "the vacancy moves", "saddles_on_the_way": 1, "film's_change": {"furthest_move": "O by 2.68 Å", "move_over_0.5_Å": "5 O", "bonds_broken": "6 In–O", "bonds_made": "9 In–O"}, "saddle": {"its_unstable_mode_moves_most": "O", "moving_O's_metals": "In at 2.13 Å (5 O), In at 2.15 Å (5 O), In at 2.48 Å (6 O), In at 2.60 Å (5 O)", "atoms_within_3.5_Å_of_the_moving_O_xyz": "O 0.00 0.00 0.00; In -0.78 1.26 -1.53; In -1.30 -0.25 1.69; In -0.15 -1.85 -1.65; In 1.25 2.00 1.11; In 2.36 0.00 -1.27; O 0.57 -0.03 -2.63; O 1.77 -1.96 -0.73; O -0.42 2.83 0.09; O 0.03 1.18 2.62; In 1.87 -1.60 1.49; O -0.01 -1.79 2.37; O -2.76 1.32 -0.96; O 2.52 2.11 -0.65; O 3.35 -0.24 0.64; O -2.72 -1.81 1.21", "imaginary_wavenumber_cm⁻¹": 98}, "end": {"metals_about_the_emptied_site": "In3"}, "end_over_the_start_eV": {"r²SCAN": 0.14, "HSE06": 0.13, "DD-PBE0": 0.14, "HISS": 0.09, "HSE06, relaxed": 0.2}, "barrier_eV": {"r²SCAN": 0.94, "HSE06": 1.13, "DD-PBE0": 1.12, "HISS": 1.34, "HSE06, relaxed": 1.17}, "barrier's_range_across_methods": {"eV": 0.4, "percent_of_their_mean": 35}, "zero-point_change_eV": -0.08, "rates": {"100 °C": {"prefactor_THz": 180.0, "log10_of_the_rate_per_second": {"r²SCAN": 1.6, "HSE06": -1.0, "DD-PBE0": -0.9, "HISS": -3.8, "HSE06, relaxed": -1.6}, "range_in_decades": 5.4}, "250 °C": {"prefactor_THz": 130.0, "log10_of_the_rate_per_second": {"r²SCAN": 5.1, "HSE06": 3.2, "DD-PBE0": 3.3, "HISS": 1.3, "HSE06, relaxed": 2.8}, "range_in_decades": 3.8}, "400 °C": {"prefactor_THz": 120.0, "log10_of_the_rate_per_second": {"r²SCAN": 7.0, "HSE06": 5.6, "DD-PBE0": 5.7, "HISS": 4.1, "HSE06, relaxed": 5.3}, "range_in_decades": 3.0}}}]}, {"charge": "0", "start": {"vacant_O_site_in_the_perfect_film,_which_isn't_the_chosen_one": {"its_metals_(and_how_many_O_each_has)": "In at 2.10 Å (5 O), In at 2.12 Å (5 O), In at 2.25 Å (6 O), In at 2.27 Å (6 O)", "Bader_charge_e": -1.29, "electron's_potential_energy_over_the_mean_at_O_eV": -0.29}, "trapped_electrons": {"of_the_highest_filled_level": "In with 3 O has 21% (and gains 0.70 e), In with 4 O has 14% (and gains 0.46 e)", "closest_of_those_metals": "In–In at 2.61 Å, against 3.66 in the perfect film"}}, "search": "20 relaxations at neighbouring places, 17 NEBs and 18 saddles", "ionising": "It can give electrons to the conduction band. In r²SCAN the lowest such way found has its top 1.23 eV over the start. That is only an upper bound, and has no rate, since the band lies well over its true edge at this k-point. That way is lower than any hop that was found at this charge, so in r²SCAN it would probably ionise first.", "hops": [{"hop": "the vacancy moves", "saddles_on_the_way": 2, "at_the_highest": "a rearrangement on the way", "film's_change": {"furthest_move": "O by 3.23 Å", "move_over_0.5_Å": "10 O and 5 In", "bonds_broken": "14 In–O", "bonds_made": "13 In–O"}, "saddle": {"its_unstable_mode_moves_most": "In", "moving_O's_metals": "W at 1.85 Å (6 O), In at 2.18 Å (5 O)", "atoms_within_3.5_Å_of_the_moving_O_xyz": "O 0.00 0.00 0.00; W -1.25 1.22 0.60; In 1.03 -0.86 -1.71; O -1.34 1.64 -1.51; O -1.01 0.75 2.33; O 0.08 2.64 0.35; O 2.28 -1.49 -0.12; O -2.74 0.09 0.16; O -0.92 -1.79 -2.26; In -0.55 -1.28 2.69; O -0.84 -2.77 1.01; In -2.30 -0.21 -2.09; In 2.54 -0.21 1.82; O 2.35 2.06 -1.14; In 0.60 2.40 -2.26; O 0.99 0.50 -3.22; O 1.38 -1.98 2.42; O 1.79 1.56 2.46; In 1.27 -3.17 0.66", "imaginary_wavenumber_cm⁻¹": 43}, "end": {"trapped_electrons": {"of_the_highest_filled_level": "In with 4 O has 18% (and gains 0.57 e), In with 5 O has 8% (and gains 0.27 e), In with 4 O has 5% (and gains 0.18 e)", "closest_of_those_metals": "In–In at 3.14 Å, against 3.13 in the perfect film"}, "metals_about_the_emptied_site": "In4"}, "end_over_the_start_eV": {"r²SCAN": 1.57, "HSE06": 1.64, "DD-PBE0": 1.66, "HISS": 1.88}, "barrier_eV": {"r²SCAN": 2.58, "HSE06": 2.73, "DD-PBE0": 2.75, "HISS": 3.08}, "barrier's_range_across_methods": {"eV": 0.51, "percent_of_their_mean": 18}, "zero-point_change_eV": -0.05, "rates": {"100 °C": {"prefactor_THz": 12.0, "log10_of_the_rate_per_second": {"HSE06": -23.8, "DD-PBE0": -24.1, "HISS": -28.6}, "range_in_decades": 4.8}, "250 °C": {"prefactor_THz": 10.0, "log10_of_the_rate_per_second": {"HSE06": -13.3, "DD-PBE0": -13.5, "HISS": -16.7}, "range_in_decades": 3.4}, "400 °C": {"prefactor_THz": 9.6, "log10_of_the_rate_per_second": {"HSE06": -7.5, "DD-PBE0": -7.6, "HISS": -10.1}, "range_in_decades": 2.7}}, "notes": ["At the saddle, in r²SCAN, the highest filled level lies over the conduction edge or within 0.3 eV of it, so in a larger cell the band may take its electrons.", "At the end, in r²SCAN, the highest filled level lies over the conduction edge or within 0.3 eV of it, so in a larger cell the band may take its electrons."]}], "notes": ["The search went on past any minimum in which its electrons stayed on the same two metals, or in the same lone pair of a Sn, Sb or Ge, and counted that as its own site.", "At the start, relaxing in HSE06 led to another structure, with a move of 0.5 Å, so that has no value."]}], "note_on_the_runs": "A run of rough relaxations has up to four, with the time of all and the steps of the longest.", "run_times": ["rough r²SCAN relaxations of a search, in our DFT code, 10 runs (155 atoms): 64 to 1,853 s each on 4 vCPUs (AMD EPYC, Intel Xeon).", "rough r²SCAN bands, with their saddles and descents, in our DFT code, 36 runs (155 atoms): 131 to 3,763 s each on 4 vCPUs (AMD EPYC, Intel Xeon).", "r²SCAN saddle search and single point, in our DFT code, 5 runs (155 atoms): 343 to 1,670 s each on 8 vCPUs (AMD EPYC, Intel Xeon).", "single points in HSE06, DD-PBE0, HISS, with the search for lower states, in our DFT code, 8 runs (155 atoms): 40 to 114 s each on one H100.", "HSE06 saddle search and single point, in our DFT code, 4 runs (155 atoms): 33 to 60 s each on one H100.", "r²SCAN relaxation and single point, in our DFT code, 4 runs (155 atoms): 287 to 523 s each on 8 vCPUs (AMD EPYC, Intel Xeon).", "HSE06 relaxation and single point, in our DFT code, 4 runs (155 atoms): 21 to 32 s each on one H100.", "the whole cell's rough r²SCAN force constants, by finite differences, in our DFT code, 6 runs (155 atoms): 151 to 188 s each on one H100."]}